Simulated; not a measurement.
{"material": "R-3m RbNdS₂(0001) on I4/mmm Ba₂ZnN₂(110)", "family": "junctions of semiconductors and insulators", "design": {"substrate": "Ba2ZnN2", "film": "RbNdS2", "fit": 1}, "method": "One abrupt interface between two stoichiometric slabs in vacuum, at 0 K, with the film strained to the substrate. Indices are on the axes of each space group's standard setting. Each crystal was relaxed beforehand in r²SCAN+rVV10 in VASP. The learned potential PET-MAD ranked its faces and endings, and with D3 chose the arrangement, and but for magnetic metals and some other magnets set the film's thinning and inner displacements and each slab's far face, which DFT holds as they are. r²SCAN+rVV10 in our DFT code (PAW, 480 eV, dipole correction) relaxed up to 6 Å on each side of the interface, and the same atoms of each slab alone, for up to three pairs of endings. The values are those of the pair with the highest work of separation less the cost of its two cuts, which is the potential's less what the bare slabs gain in DFT. Band edges are those of the unstrained bulk crystals in HSE06, plus any spin–orbit shift from r²SCAN in VASP, lined up by the atoms' potentials in each slab's middle, and followed to the interface along any field there.", "check_against_measurements": {"summary": "The valence offsets were compared with published measurements on 103 pairs, whatever face was measured, and the conduction offsets on 40, many of them derived from measured gaps. They were 0.91 and 0.93 eV off (root mean square). Half of the valence offsets were within 0.38 eV, but 19 missed by over 1 eV, and the worst by 3.9 eV. Sorted afterwards, those with a face that is said to be made neutral by a partly filled plane, or with a warning of a field, did no better than predicting no change, and those with a gap of over 6 eV were about 1.2 eV off. The work and the dipole are unchecked. About a fifth of the library was added after this comparison: most of its magnets, ordered alloys and semimetals, every crystal of over 24 atoms, and those with Pr, Nd or a noble gas.", "properties": {"valence offset": {"bar": "missed, with a mean error in a change of 0.92 eV, against a bar of 0.35 and 1.76 for predicting no change", "least_change_taken_as_resolved": "0.95 eV"}, "conduction offset": {"bar": "missed, with a mean error in a change of 0.70 eV, against a bar of 0.35 and 1.42 for predicting no change", "least_change_taken_as_resolved": "0.95 eV"}}}, "known_limit": "Our DFT code often warns that a k-mesh, which is shifted off Γ, lacks the crystal's symmetry. For 107 bulk crystals with that warning, the HSE06 gaps were within 0.1 eV of VASP's. Its effect on the slabs is untested.", "warnings": ["The 4f electrons of Nd are held in the core, as for a trivalent atom, by pslibrary's PAW files with an added f projector that was set by agreement with VASP.", "In real RbNdS₂, 4f levels can lie inside this gap, which may then be narrower, and neither code has them.", "Nothing tests how far the two crystals would react in time, or whether this interface could be grown. Other faces, endings or oxygen contents can give very different values."], "caution": "Some of these results are doubtful; see the notes after them.", "substrate": {"formula": "Ba2ZnN2", "space_group": "I4/mmm", "lattice_lengths_A": [4.146, 4.146, 12.914], "face": "(110)", "cells_in_the_ending": 1, "outer_planes_before_relaxing": "Ba₂ZnN₂, Ba₂ZnN₂ at 2.9 Å", "on_the_relaxed_bare_face": "each element's outermost atom lies at a depth of 0.0 Å for Ba, 0.0 Å for Zn and 0.1 Å for N", "hse06_gap_eV": 1.18, "r2scan_rvv10_gap_without_spin_orbit_coupling_eV": 0.67, "spin_orbit_coupling_included": true, "bare_ionisation_energy_eV": 3.31, "bare_electron_affinity_eV": 2.12}, "film": {"formula": "RbNdS2", "space_group": "R-3m", "lattice_lengths_A": [4.196, 4.196, 22.913], "face": "(0001)", "cells_in_the_ending": 2, "outer_planes_before_relaxing": "Rb, S₂ at 2.3 Å", "on_the_relaxed_bare_face": "each element's outermost atom lies at a depth of 0.0 Å for Rb, 2.0 Å for S and 3.6 Å for Nd", "note": "The lattice lengths are the unstrained crystal's, and the bare levels the strained film's.", "hse06_gap_eV": 3.08, "r2scan_rvv10_gap_without_spin_orbit_coupling_eV": 2.53, "spin_orbit_coupling_included": true, "bare_ionisation_energy_eV": 2.17, "bare_electron_affinity_eV": -0.9}, "fit": "8 cells of RbNdS₂(0001) on 3 of Ba₂ZnN₂(110), with [1-100] along [1-1-1], in 113.6 Å² and 216 atoms; the film is strained by −2.3% and −4.7% in the plane and +3.2% along its normal", "values": {"valence_offset_eV": 0.57, "conduction_offset_eV": 2.47, "work_of_separation_J_per_m2": 0.21, "shortest_distance_across_A": 3.14, "interface_dipole_eV": -0.56, "alignment": "staggered (type II), with the lower conduction edge in Ba₂ZnN₂ and the higher valence edge in RbNdS₂"}, "standard_errors": {}, "definitions": {"valence_offset_eV": "The film's valence edge less the substrate's.", "conduction_offset_eV": "The film's conduction edge less the substrate's.", "work_of_separation_J_per_m2": "The energy to part the interface into two relaxed slabs, with the film still strained.", "shortest_distance_across_A": "The shortest distance between an atom of the substrate and one of the film.", "interface_dipole_eV": "How far joining raises the film's levels against the substrate's, from where a common vacuum level puts them."}, "search": ["the learned potential PET-MAD, with D3's dispersion, relaxed 32 placings, and has a work of separation of 0.24 J/m² for this one", "Ba₂ZnN₂ ends, before relaxing and in one cell of its face, in Ba₂ZnN₂, Ba₂ZnN₂ at 2.9 Å", "RbNdS₂(0001) is made neutral by a partly filled outer plane, and ends, before relaxing and in 2 cells of its face, in Rb, S₂ at 2.3 Å", "the potential has no spin, and was given La in place of Nd"], "other_endings": [], "bonding": "shortest distance across 3.14 Å (Rb–N, the film's atom first); contacts within 1.17 times their covalent radii and 0.7 Å of both atoms' shortest: Rb–N 1.8 per nm² at 3.14–3.15 Å, Rb–Zn 2.6 per nm² at 3.51–3.70 Å, Rb–Ba 2.6 per nm² at 3.58–3.67 Å", "structure": {"cell_A": [[2.932, 6.457, 0.0], [-14.658, 6.457, 0.0], [0.0, 0.0, 60.48]], "symbols": "Ba Ba Zn N N Ba Ba Zn N N Ba Ba Zn N N Ba Ba Zn N N Ba Ba Zn N N Ba Ba Zn N N Ba Ba Zn N N Ba Ba Zn N N Ba Ba Zn N N Ba Ba Zn N N Ba Ba Zn N N Ba Ba Zn N N Ba Ba Zn N N Ba Ba Zn N N Ba Ba Zn N N Ba Ba Zn N N Ba Ba Zn N N Ba Ba Zn N N Ba Ba Zn N N Ba Ba Zn N N Ba Ba Zn N N Ba Ba Zn N N Ba Ba Zn N N Ba Ba Zn N N Rb S S Nd Nd S S Rb Rb S S Nd Nd S S Rb Rb S S Nd Nd S S Rb Rb S S Nd Nd S S Rb Rb S S Nd Nd S S Rb Rb S S Nd Nd S S Rb Rb S S Nd Nd S S Rb Rb S S Nd Nd S S Rb Rb S S Nd Nd S S Rb Rb S S Nd Nd S S Rb Rb S S Nd Nd S S Rb Rb S S Nd Nd S S Rb", "substrate_atoms": 120, "positions_from_the_learned_potential_A": [[-8.79, 4.37, 7.01], [-8.79, 8.55, 7.01], [-5.87, 6.45, 7.04], [-5.87, 8.27, 7.15], [-8.82, 11.09, 7.16], [-8.8, 10.92, 9.93], [-5.86, 8.46, 9.93], [-8.8, 6.46, 9.84], [-8.8, 8.28, 9.83], [-8.81, 4.64, 9.83], [-8.79, 4.45, 12.84], [-8.79, 8.46, 12.84], [-5.86, 6.46, 12.84], [-5.86, 8.28, 12.84], [-8.79, 11.09, 12.84], [-8.79, 10.91, 15.78], [-5.86, 8.46, 15.78], [-8.79, 6.46, 15.78], [-8.79, 8.28, 15.78], [-8.79, 4.63, 15.78], [-8.79, 4.45, 18.71], [-8.79, 8.46, 18.71], [-5.86, 6.46, 18.71], [-5.86, 8.28, 18.71], [-8.79, 11.09, 18.71], [-8.79, 10.91, 21.64], [-5.86, 8.46, 21.64], [-8.79, 6.46, 21.64], [-8.79, 8.28, 21.64], [-8.79, 4.63, 21.64], [-8.82, 4.46, 24.58], [-8.77, 8.47, 24.58], [-5.87, 6.49, 24.64], [-5.88, 8.31, 24.7], [-8.77, 11.09, 24.71], [-8.83, 10.81, 27.62], [-5.8, 8.6, 27.65], [-8.76, 6.48, 27.46], [-8.85, 8.29, 27.47], [-8.7, 4.66, 27.47], [-11.72, 10.82, 7.01], [0.0, 2.09, 7.01], [-11.74, 6.45, 7.04], [-11.73, 8.27, 7.15], [-0.02, 4.64, 7.16], [-0.0, 4.46, 9.93], [-11.73, 8.46, 9.93], [2.93, 6.46, 9.84], [-0.01, 1.82, 9.83], [-11.74, 11.09, 9.83], [-11.73, 10.91, 12.84], [-0.0, 2.01, 12.84], [-11.73, 6.46, 12.84], [-11.73, 8.28, 12.84], [-0.0, 4.63, 12.84], [0.0, 4.45, 15.78], [-11.73, 8.46, 15.78], [0.0, 0.0, 15.78], [0.0, 1.82, 15.78], [-11.73, 11.09, 15.78], [-11.73, 10.91, 18.71], [-0.0, 2.01, 18.71], [-11.73, 6.46, 18.71], [-11.73, 8.28, 18.71], [-0.0, 4.63, 18.71], [0.0, 4.45, 21.64], [-11.73, 8.46, 21.64], [0.0, 0.0, 21.64], [-0.0, 1.82, 21.64], [-11.73, 11.09, 21.64], [-11.7, 10.94, 24.53], [0.0, 2.0, 24.55], [-11.72, 6.45, 24.67], [-11.74, 8.28, 24.66], [-0.01, 4.62, 24.67], [-0.01, 4.42, 27.44], [-11.75, 8.58, 27.33], [0.01, 0.02, 27.46], [-0.01, 1.85, 27.43], [-11.71, 11.13, 27.31], [-2.93, 4.37, 7.01], [-2.93, 8.55, 7.01], [-0.01, 6.45, 7.04], [-2.94, 1.81, 7.15], [-5.89, 4.64, 7.16], [-5.87, 4.46, 9.93], [-2.93, 2.0, 9.93], [-2.94, 6.46, 9.84], [-2.94, 8.28, 9.83], [-2.94, 4.64, 9.83], [-2.93, 4.45, 12.84], [-2.93, 8.46, 12.84], [0.0, 6.46, 12.84], [-2.93, 1.82, 12.84], [-5.86, 4.63, 12.84], [-5.86, 4.45, 15.78], [-2.93, 2.01, 15.78], [-2.93, 6.46, 15.78], [-2.93, 8.28, 15.78], [-2.93, 4.63, 15.78], [-2.93, 4.45, 18.71], [-2.93, 8.46, 18.71], [0.0, 6.46, 18.71], [-2.93, 1.82, 18.71], [-5.86, 4.63, 18.71], [-5.86, 4.45, 21.64], [-2.93, 2.01, 21.64], [-2.93, 6.46, 21.64], [-2.93, 8.28, 21.64], [-2.93, 4.63, 21.64], [-2.91, 4.45, 24.53], [-2.97, 8.43, 24.51], [-0.0, 6.45, 24.63], [-2.94, 1.81, 24.67], [-5.85, 4.66, 24.61], [-5.82, 4.36, 27.25], [-2.97, 2.0, 27.41], [-2.97, 6.42, 27.45], [-2.96, 8.23, 27.3], [-2.95, 4.59, 27.4], [0.46, 2.43, 53.47], [1.42, 4.54, 51.41], [-1.87, 2.14, 51.43], [2.39, 6.67, 49.81], [-0.89, 4.28, 49.76], [0.44, 2.34, 48.14], [0.09, 6.41, 48.13], [-1.87, 2.07, 45.85], [1.43, 4.49, 45.85], [-0.89, 4.23, 43.52], [2.41, 6.65, 43.52], [0.09, 6.37, 41.91], [0.45, 2.34, 41.91], [-1.87, 2.05, 40.31], [1.43, 4.48, 40.31], [2.41, 6.64, 37.97], [-0.89, 4.22, 37.97], [0.45, 2.3, 35.71], [0.07, 6.34, 35.69], [1.43, 4.43, 34.06], [-1.87, 2.01, 34.05], [2.41, 6.53, 32.53], [-0.85, 4.15, 32.39], [0.41, 2.03, 30.43], [-3.21, 4.05, 53.47], [-2.25, 6.16, 51.41], [-5.53, 3.75, 51.43], [-1.27, 8.28, 49.81], [-4.56, 5.89, 49.76], [-3.22, 3.96, 48.14], [-3.57, 8.03, 48.13], [-5.53, 3.68, 45.85], [-2.23, 6.1, 45.85], [-4.55, 5.85, 43.52], [-1.26, 8.27, 43.52], [-3.58, 7.99, 41.91], [-3.21, 3.95, 41.91], [-5.53, 3.67, 40.31], [-2.23, 6.09, 40.31], [-1.26, 8.26, 37.97], [-4.55, 5.83, 37.97], [-3.2, 3.96, 35.67], [-3.54, 7.94, 35.71], [-2.21, 6.09, 33.96], [-5.53, 3.61, 34.03], [-1.21, 8.22, 32.35], [-4.61, 5.8, 32.45], [-3.19, 4.1, 30.4], [-6.87, 5.66, 53.47], [-5.91, 7.77, 51.41], [-9.2, 5.37, 51.43], [-4.93, 9.9, 49.81], [-8.22, 7.5, 49.76], [-6.89, 5.57, 48.14], [-7.24, 9.64, 48.13], [-9.2, 5.3, 45.85], [-5.9, 7.72, 45.85], [-8.22, 7.46, 43.52], [-4.92, 9.88, 43.52], [-7.24, 9.6, 41.91], [-6.88, 5.56, 41.91], [-9.2, 5.28, 40.31], [-5.9, 7.7, 40.31], [-4.92, 9.87, 37.97], [-8.22, 7.45, 37.97], [-6.87, 5.51, 35.72], [-7.27, 9.57, 35.75], [-5.88, 7.68, 34.11], [-9.2, 5.21, 34.09], [-4.95, 9.76, 32.46], [-8.19, 7.37, 32.54], [-7.07, 5.43, 30.44], [-10.54, 7.28, 53.47], [-9.57, 9.39, 51.41], [-12.86, 6.98, 51.43], [-8.6, 11.51, 49.81], [-11.89, 9.12, 49.76], [-10.55, 7.18, 48.14], [-10.9, 11.25, 48.13], [-12.86, 6.91, 45.85], [-9.56, 9.33, 45.85], [-11.88, 9.07, 43.52], [-8.59, 11.5, 43.52], [-10.91, 11.21, 41.91], [-10.54, 7.18, 41.91], [-12.86, 6.9, 40.31], [-9.56, 9.32, 40.31], [-8.58, 11.48, 37.97], [-11.88, 9.06, 37.97], [-10.52, 7.17, 35.71], [-10.9, 11.17, 35.73], [-9.56, 9.32, 34.02], [-12.85, 6.84, 34.06], [-8.56, 11.43, 32.38], [-11.87, 8.98, 32.42], [-10.33, 7.18, 30.43]], "relaxed_positions_A": [[-8.79, 4.37, 7.01], [-8.79, 8.55, 7.01], [-5.87, 6.45, 7.04], [-5.87, 8.27, 7.15], [-8.82, 11.09, 7.16], [-8.8, 10.92, 9.93], [-5.86, 8.46, 9.93], [-8.8, 6.46, 9.84], [-8.8, 8.28, 9.83], [-8.81, 4.64, 9.83], [-8.79, 4.45, 12.84], [-8.79, 8.46, 12.84], [-5.86, 6.46, 12.84], [-5.86, 8.28, 12.84], [-8.79, 11.09, 12.84], [-8.79, 10.91, 15.78], [-5.86, 8.46, 15.78], [-8.79, 6.46, 15.78], [-8.79, 8.28, 15.78], [-8.79, 4.63, 15.78], [-8.79, 4.45, 18.71], [-8.79, 8.46, 18.71], [-5.86, 6.46, 18.71], [-5.86, 8.28, 18.71], [-8.79, 11.09, 18.71], [-8.79, 10.91, 21.64], [-5.86, 8.46, 21.64], [-8.79, 6.46, 21.64], [-8.79, 8.28, 21.64], [-8.79, 4.63, 21.64], [-8.83, 4.45, 24.61], [-8.76, 8.47, 24.61], [-5.87, 6.47, 24.64], [-5.87, 8.28, 24.65], [-8.78, 11.09, 24.66], [-8.84, 10.8, 27.71], [-5.81, 8.58, 27.71], [-8.78, 6.46, 27.45], [-8.83, 8.28, 27.42], [-8.74, 4.64, 27.43], [-11.72, 10.82, 7.01], [0.0, 2.09, 7.01], [-11.74, 6.45, 7.04], [-11.73, 8.27, 7.15], [-0.02, 4.64, 7.16], [-0.0, 4.46, 9.93], [-11.73, 8.46, 9.93], [2.93, 6.46, 9.84], [-0.01, 1.82, 9.83], [-11.74, 11.09, 9.83], [-11.73, 10.91, 12.84], [0.0, 2.01, 12.84], [-11.73, 6.46, 12.84], [-11.73, 8.28, 12.84], [0.0, 4.63, 12.84], [0.0, 4.45, 15.78], [-11.73, 8.46, 15.78], [0.0, 0.0, 15.78], [0.0, 1.82, 15.78], [-11.73, 11.09, 15.78], [-11.73, 10.91, 18.71], [0.0, 2.01, 18.71], [-11.73, 6.46, 18.71], [-11.73, 8.28, 18.71], [0.0, 4.63, 18.71], [0.0, 4.45, 21.64], [-11.73, 8.46, 21.64], [0.0, 0.0, 21.64], [0.0, 1.82, 21.64], [-11.73, 11.09, 21.64], [-11.69, 10.94, 24.55], [0.01, 2.0, 24.56], [-11.72, 6.45, 24.66], [-11.73, 8.28, 24.66], [-0.02, 4.63, 24.65], [0.0, 4.43, 27.48], [-11.74, 8.56, 27.38], [0.02, 0.01, 27.43], [-0.0, 1.85, 27.38], [-11.71, 11.11, 27.28], [-2.93, 4.37, 7.01], [-2.93, 8.55, 7.01], [-0.01, 6.45, 7.04], [-2.94, 1.81, 7.15], [-5.89, 4.64, 7.16], [-5.87, 4.46, 9.93], [-2.93, 2.0, 9.93], [-2.94, 6.46, 9.84], [-2.94, 8.28, 9.83], [-2.94, 4.64, 9.83], [-2.93, 4.45, 12.84], [-2.93, 8.46, 12.84], [0.0, 6.46, 12.84], [-2.93, 1.82, 12.84], [-5.86, 4.63, 12.84], [-5.86, 4.45, 15.78], [-2.93, 2.01, 15.78], [-2.93, 6.46, 15.78], [-2.93, 8.28, 15.78], [-2.93, 4.63, 15.78], [-2.93, 4.45, 18.71], [-2.93, 8.46, 18.71], [0.0, 6.46, 18.71], [-2.93, 1.82, 18.71], [-5.86, 4.63, 18.71], [-5.86, 4.45, 21.64], [-2.93, 2.01, 21.64], [-2.93, 6.46, 21.64], [-2.93, 8.28, 21.64], [-2.93, 4.63, 21.64], [-2.92, 4.46, 24.56], [-2.97, 8.42, 24.54], [0.0, 6.45, 24.62], [-2.92, 1.81, 24.65], [-5.86, 4.64, 24.64], [-5.83, 4.36, 27.33], [-2.95, 2.0, 27.44], [-2.95, 6.43, 27.44], [-2.95, 8.25, 27.27], [-2.94, 4.6, 27.37], [0.46, 2.43, 53.46], [1.42, 4.54, 51.4], [-1.87, 2.14, 51.43], [2.4, 6.67, 49.8], [-0.89, 4.28, 49.76], [0.44, 2.34, 48.14], [0.09, 6.41, 48.13], [-1.86, 2.07, 45.85], [1.43, 4.49, 45.85], [-0.89, 4.23, 43.51], [2.41, 6.65, 43.51], [0.09, 6.37, 41.9], [0.46, 2.34, 41.9], [-1.86, 2.05, 40.3], [1.43, 4.48, 40.3], [2.41, 6.64, 37.96], [-0.89, 4.22, 37.96], [0.46, 2.31, 35.65], [0.07, 6.33, 35.63], [1.44, 4.44, 34.05], [-1.87, 2.01, 34.06], [2.4, 6.54, 32.53], [-0.86, 4.15, 32.44], [0.41, 2.06, 30.49], [-3.21, 4.05, 53.46], [-2.24, 6.16, 51.4], [-5.53, 3.75, 51.43], [-1.27, 8.28, 49.8], [-4.56, 5.89, 49.76], [-3.22, 3.96, 48.14], [-3.57, 8.03, 48.13], [-5.53, 3.68, 45.85], [-2.23, 6.1, 45.85], [-4.55, 5.85, 43.51], [-1.25, 8.27, 43.51], [-3.58, 7.99, 41.9], [-3.21, 3.95, 41.9], [-5.53, 3.67, 40.3], [-2.23, 6.09, 40.3], [-1.25, 8.26, 37.96], [-4.55, 5.83, 37.96], [-3.2, 3.96, 35.62], [-3.55, 7.95, 35.64], [-2.21, 6.09, 33.99], [-5.52, 3.63, 34.05], [-1.23, 8.22, 32.42], [-4.6, 5.81, 32.45], [-3.19, 4.05, 30.46], [-6.87, 5.66, 53.46], [-5.91, 7.77, 51.4], [-9.19, 5.37, 51.43], [-4.93, 9.9, 49.8], [-8.22, 7.5, 49.76], [-6.89, 5.57, 48.14], [-7.24, 9.64, 48.13], [-9.19, 5.3, 45.85], [-5.9, 7.72, 45.85], [-8.22, 7.46, 43.51], [-4.92, 9.88, 43.51], [-7.24, 9.6, 41.9], [-6.87, 5.56, 41.9], [-9.19, 5.28, 40.3], [-5.9, 7.7, 40.3], [-4.92, 9.87, 37.96], [-8.22, 7.45, 37.96], [-6.87, 5.53, 35.66], [-7.26, 9.57, 35.67], [-5.88, 7.69, 34.09], [-9.2, 5.23, 34.1], [-4.94, 9.79, 32.5], [-8.19, 7.39, 32.53], [-7.05, 5.43, 30.53], [-10.54, 7.28, 53.46], [-9.57, 9.39, 51.4], [-12.86, 6.98, 51.43], [-8.6, 11.51, 49.8], [-11.88, 9.12, 49.76], [-10.55, 7.18, 48.14], [-10.9, 11.25, 48.13], [-12.86, 6.91, 45.85], [-9.56, 9.33, 45.85], [-11.88, 9.07, 43.51], [-8.58, 11.5, 43.51], [-10.9, 11.21, 41.9], [-10.54, 7.18, 41.9], [-12.86, 6.9, 40.3], [-9.56, 9.32, 40.3], [-8.58, 11.48, 37.96], [-11.88, 9.06, 37.96], [-10.53, 7.18, 35.65], [-10.9, 11.18, 35.65], [-9.56, 9.32, 34.03], [-12.86, 6.85, 34.06], [-8.56, 11.43, 32.41], [-11.87, 8.99, 32.45], [-10.37, 7.17, 30.49]], "largest_force_eV_per_A": 0.06}, "notes_on_the_results": {"warnings": ["In the slab of RbNdS₂, the elements' potentials have shifted from the bulk's by amounts that differ by 0.35 eV, and their mean places its edges.", "RbNdS₂'s bare levels, and so the dipole, are those of its partly filled plane, and may be far from a real surface's. So may the line-up, where the crystals hardly bond."]}, "run_times": ["structure search with the learned potential PET-MAD and D3 (216 atoms): 269 s on 16 vCPUs (AMD EPYC).", "r²SCAN+rVV10 potentials and edges of a bulk crystal in our DFT code, 2 runs (4 to 5 atoms): 5 to 6 s each on 16 vCPUs (AMD EPYC).", "HSE06 band edges of a bulk crystal in our DFT code (5 atoms): 9 s on 16 vCPUs (Intel Xeon).", "HSE06 band edges of a bulk crystal in our DFT code (4 atoms): 14 s on 16 vCPUs (AMD EPYC).", "r²SCAN+rVV10 relaxation of a slab in our DFT code, 3 runs (96 to 216 atoms): 186 to 1,611 s each on 16 vCPUs (Intel Xeon).", "r²SCAN+rVV10 single point of a slab in our DFT code (216 atoms): 341 s on 60 vCPUs (Intel Xeon).", "r²SCAN+rVV10 single point of a slab in our DFT code, 2 runs (96 to 120 atoms): 83 to 129 s each on 16 vCPUs (AMD EPYC, Intel Xeon)."]}